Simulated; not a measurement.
{"property": "segregation of a dopant, solute or vacancy to a planar fault", "host": "GaN", "host_structure": "wurtzite", "fault": "prismatic stacking fault on (1 1 -2 0), with a shift of 1/2[1 -1 0 1]", "guest": "interstitial Li, at a charge of +1", "series": ["Interstitials at the prismatic stacking fault on (1 1 -2 0), with a shift of 1/2[1 -1 0 1] in wurtzite GaN"], "definition": "A segregation energy is that of the cell with the guest at a site, less that with it at the reference, 12.0 Å from the fault's middle. A negative one means that the fault binds the guest. The cell has a uniform background of opposite charge, and no free carriers. The record is for this charge alone, which needn't be the stable one.", "method": "r²SCAN, with plane waves and PAW, in a fixed periodic cell of 240 sites, in which the faults lie 24 Å apart and the guest 10.4 Å from its images. The learned potential PET-MAD, which knows no charge, relaxed 52 starts, in the empty spheres and bonds near the fault and far from it. r²SCAN relaxed every atom from 23 starts, among them the potential's lowest forms, shaken and without symmetry. The plane waves faded out smoothly about a cutoff of 510 eV, with Gaussian smearing of 0.01 eV, and energies are taken to zero width. The k-mesh was 2×2×1, shifted off Γ. The DFT code's search for lower electronic states ran on each final structure, and included magnetic ones. HSE06 and PBEsol repeated the main sites as single points on r²SCAN's structures, at 480 and 480 eV. The structures were scaled by 1.000 for PBEsol, which brings the pure host to that functional's own volume. There is no spin–orbit coupling, and no vibration or temperature. Neighbours are listed out to 2.37 Å, or to 1.22 times the nearest one's distance if that is more.", "known_errors": "No segregation energy has been checked against a measurement. Wider or longer cells moved ten guests' energies by 0.003 eV (3%) on average, and at most by 0.019. A search with about three times the starts, and harder shakes, changed one of 32 cases drawn at random by over 0.01 eV: an interstitial H, by 0.08. None of those guests had a lone pair.", "segregation_energy_on_the_lowest_site_found_in_the_fault's_own_layers_eV": {"r2SCAN": -0.911, "HSE06": -0.87, "PBEsol": -0.882}, "agreement": "The methods agree on the sign. They span 0.041, or 5% of their mean size.", "sites": [{"height_ang": -0.01, "segregation_energy_eV": {"r2SCAN": -0.911, "HSE06": -0.87, "PBEsol": -0.882}, "r2SCAN": {"neighbours_ang": "2 N at 2.038", "bader_charge_e": 0.88, "gap_on_a_mesh_that_misses_the_band_edges_eV": 3.11}}, {"height_ang": -2.47, "segregation_energy_eV": {"r2SCAN": -0.061}, "r2SCAN": {"neighbours_ang": "2 N at 1.940, 1 N at 1.959, 3 Ga at 2.322", "bader_charge_e": 0.85, "gap_on_a_mesh_that_misses_the_band_edges_eV": 3.1}}, {"height_ang": 4.08, "segregation_energy_eV": {"r2SCAN": 0.005}, "r2SCAN": {"neighbours_ang": "2 N at 1.940, 1 N at 1.945, 2 Ga at 2.317, 1 Ga at 2.328", "bader_charge_e": 0.85, "gap_on_a_mesh_that_misses_the_band_edges_eV": 3.09}}, {"height_ang": 5.67, "segregation_energy_eV": {"r2SCAN": 0.011}, "r2SCAN": {"neighbours_ang": "2 N at 1.942, 1 N at 1.949, 2 Ga at 2.319, 1 Ga at 2.324", "bader_charge_e": 0.85, "gap_on_a_mesh_that_misses_the_band_edges_eV": 3.08}}, {"height_ang": -8.85, "segregation_energy_eV": {"r2SCAN": 0.0}, "r2SCAN": {"neighbours_ang": "3 N at 1.945, 3 Ga at 2.322", "bader_charge_e": 0.85, "gap_on_a_mesh_that_misses_the_band_edges_eV": 3.06}}, {"height_ang": -10.44, "segregation_energy_eV": {"r2SCAN": 0.001}, "r2SCAN": {"neighbours_ang": "3 N at 1.945, 3 Ga at 2.322", "bader_charge_e": 0.85, "gap_on_a_mesh_that_misses_the_band_edges_eV": 3.05}}, {"height_ang": 12.03, "role": "the reference", "stands_at_eV": 0.0, "r2SCAN": {"neighbours_ang": "3 N at 1.945, 3 Ga at 2.322", "bader_charge_e": 0.85, "gap_on_a_mesh_that_misses_the_band_edges_eV": 3.05}}], "clean_fault_r2SCAN": {"energy_mJ_per_m2": 1021, "expansion_along_the_normal_ang": 0.185, "volume_for_each_site_ang3": 11.47}, "perfect_crystal_r2SCAN": {"space_group": "P6_3mc (186)", "unstrained_cell_to_which_the_indices_refer": {"a_ang": 3.184, "b_ang": 3.184, "c_ang": 5.184, "alpha": 90.0, "beta": 90.0, "gamma": 120.0}, "bulk_modulus_at_fixed_shape_and_sites_GPa": 197, "unstrained_gap_eV": 2.37}, "structures_r2SCAN": {"about": "The atoms are those nearest the guest, in Å from it, with z along the fault's normal.", "cell_ang": [[10.369, 0.0, 0.0], [0.0, 11.029, 0.0], [-2.592, 0.0, 24.063]], "at_a_height_of_-0.01_ang": ["Li 0.000 0.000 0.000", "N -0.653 -1.724 -0.869", "N -0.653 1.719 0.880", "Ga 1.317 -1.918 -0.985", "Ga 1.317 1.913 0.996", "Ga -1.384 1.922 -0.986", "Ga -1.383 -1.925 0.998", "N -0.680 0.923 -2.461", "N -0.680 -0.928 2.474", "N 1.893 1.754 -0.890", "N 1.893 -1.758 0.902", "Ga 1.275 0.902 -2.494", "Ga 1.274 -0.906 2.505", "Ga -1.344 -0.906 -2.479", "Ga -1.344 0.902 2.490", "N 1.910 -0.932 -2.500", "N 1.910 0.928 2.512"], "at_the_reference": ["Li 0.000 0.000 0.000", "N -0.728 -1.803 0.000", "N -0.728 0.902 1.562", "N -0.727 0.902 -1.562", "Ga 1.280 -1.937 0.000", "Ga 1.281 0.964 -1.680", "Ga 1.280 0.964 1.680", "Ga -1.442 1.914 0.000", "Ga -1.442 -0.958 1.661", "Ga -1.442 -0.958 -1.661", "N 1.829 1.818 0.000", "N 1.829 -0.915 1.580", "N 1.830 -0.915 -1.580"]}, "run_times": ["r²SCAN relaxation of the perfect crystal, in the DFT code (4 atoms): 12 s on 8 vCPUs (AMD EPYC).", "a search of a boundary's structures on the learned potential PET-MAD (60 atoms): 46 s on 16 vCPUs (AMD EPYC).", "r²SCAN relaxation of a fault, with single points of it and of the perfect crystal, in the DFT code (60 atoms): 368 s on 16 vCPUs (AMD EPYC).", "a search of a guest's sites and forms on the learned potential PET-MAD (240 atoms): 516 s on 16 vCPUs (AMD EPYC).", "r²SCAN runs of the wide cell without a guest, in the DFT code, 2 runs (240 atoms): 27 to 142 s each on 16 vCPUs (AMD EPYC).", "r²SCAN relaxation and single point of a guest at one site, in the DFT code, 23 runs (241 atoms): 417 to 1,816 s each on 16 vCPUs (AMD EPYC, Intel Xeon).", "HSE06 single points on r²SCAN's structures, in the DFT code (241 atoms): 2,374 s on 32 vCPUs (AMD EPYC 9755).", "PBEsol search for the perfect crystal's volume, in the DFT code (4 atoms): 4 s on 8 vCPUs (AMD EPYC).", "PBEsol single points on r²SCAN's structures, in the DFT code, 2 runs (241 atoms): 163 to 565 s each on 16 vCPUs (Intel Xeon)."]}